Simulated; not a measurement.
{"series": "Thermal ALD from Ni(EtCp)2 and SiHCl3 and then H2", "what_changes": "the film or its face", "about": "These values are gathered from the members' own records, and the series may have further members that aren't given here. A pair of members is compared in the methods that have both. The methods disagree on it if two put it in opposite orders, each by more than any stated margin, and it's otherwise too close to tell if one is within that margin. Signs are counted likewise. A percentage is null where the mean size is within the margin. Agreement between methods doesn't show that they're right.", "quantities": [{"quantity": "the lowest temperature at which the precursor by itself goes on depositing its metal, or a carbide, nitride, oxide or phosphide of it, in K", "methods_and_checks": ["Our own mean-field simulations of thermal ALD on one face of the film, every 25 °C from 50 to 650 °C, with rate constants from plane-wave DFT: rev-vdW-DF2's structures and vibrations, and each functional's single points. Doses are 10 Pa of the precursor for 2 s and 100 Pa of each co-reactant for 10 s. optB88-vdW is close kin to rev-vdW-DF2, and RPBE has no dispersion, which can give a molecule a false barrier to landing. The model has only the film's own surface and buries free carbon only where a quantity says so, so it can miss the decomposition that ends a real window. It assumes that by-products never return, so that an uphill cycle can run, that a dose of Si or B limits itself, and that just one layer of a compound film can react in a cycle, and mixes freely. It also assumes that H and a co-reactant's own species don't crowd the precursor's, though in DFT's layers they do. Many windows rest on that, so a note gives rev-vdW-DF2's value with shared crowding where it differs. Each cycle has its own list of steps, whose choice can change a carbon-bearing precursor's growth hundreds of times, and decide whether there is any. A full layer can jam, since a step's products need their whole size in it, which can give a false lack of growth. Growth can be very sensitive to those sizes: making one residue 7% smaller cut one cycle's a hundredfold, and giving fragments that differ only in H their own sizes, in place of one, moved some onsets by over 200 K, in several functionals alike. Growth counts as the film's where it's near its composition, the precursor doesn't go on depositing with its residues, and no one foreign solid stays favoured, with over one atom a nm² of its foreign elements on the face, through all the doses (in unlimited growth, the precursor's) of the last cycle, or of most of the last ones where they swing. One usually is after some dose, so a real film may be impure. Growth doesn't count as self-limited where a longer dose of the precursor, or of a co-reactant with Al or Zn, was found to raise the deposit steeply, to several layers. All four functionals put every checked deposition from a halide, a carbonyl or RuO4 too far uphill, by about half of its enthalpy's mean size, so a lack of growth, or etching, may be false even where they agree. This model missed our pass mark against published processes (70% of each outcome right, and temperatures within 50 K, better than guessing their median and 75% in order). So did an earlier version, whose cases guided its changes. It ran at its own doses, on flat faces, and is fitted to no case, but wasn't built blind to any. Growth counted, self-limited or not, at any temperature that the paper tried, unless one foreign solid stayed favoured. The figures are rev-vdW-DF2's. Its new cases are too few for a pass. Of 6 processes that grew the metal, it grew it in 3, but all of those are just old cases with one more dose. In 6 that grew an oxide or a nitride, it grew no metal, but nothing else either. For 7 precursors, its temperatures of decomposition were a mean 219 K from the published ones (42% of the absolute temperature; +162 K with its sign), or 120 K (23%; +40 K) if their carbon can become graphite, against 85 K for guessing their median. Many of the published ones are only upper bounds, and one is disputed. On the old cases, which are no test of the changes, it grew the metal in 19 of the 24 that did (RPBE in 4, and rev-vdW-DF2 in 2 if every adsorbate crowds every other), and wrongly in 3 of the 11 that didn't. It was off by 78 K (16%; +58 K) in 18 lowest reported temperatures of growth, against 47 K for guessing, and by 267 K (50%; +255 K) in 8 of decomposition, or 126 K (24%; +37 K) with graphite, against 86 K. Temperatures outside 50 to 650 °C count as those ends, and without graphite 9 of the 15 precursors didn't decompose below 650 °C. Most of the processes that grew the metal burn the ligands of Ru, Rh or Ir, and none confirms the model's growth from a chloride, or of a silicide or an aluminide. The model also missed our pass mark on published processes for Co, Cu, Ni, Pt, W and four nitrides, with no silicide or aluminide among them. They were listed beforehand, but the model was then changed after runs on closely related cycles, and a few weren't calculated. In rev-vdW-DF2 it grew the metal in 13 of 15 that did (7 if every adsorbate crowds every other, and 4 in RPBE), though two of those were only a Cu precursor's own decomposition. The count stayed at 13 until more of nitrogen's steps were added, which made it 14, but that came after these results had been seen, so the gain is no test. It grew the metal in just 2 of 12 more that had been set aside as poorer tests. It grew a conducting nitride in 2 of 10 that did, and only from 450 °C. Of 28 that gave an oxide, another nitride or nothing, it wrongly grew the conductor in 11 (4 with that crowding), and nothing in 14. With O₂ or O₃ as the only co-reactant, all 12 processes of Co, Cu, Ni and W really gave oxides, but it gave the metal in 7. It was off by a mean 122 K (23% of the absolute temperature; +89 K with its sign) in 11 lowest reported temperatures of growth, most of all on the nitrides, against 79 K for guessing their median. In 11 temperatures of decomposition, many only bounds and none on Cu or Ni, it was off by 264 K (51%; +264 K), or 135 K (26%; +84 K) with graphite, against 66 K. Those figures count as 650 °C the 2 that didn't grow below that, and the 7 that didn't decompose (1 with graphite)."], "members": [{"member": "NiSi(010)", "note": "No temperature can be given in r²SCAN+rVV10 and RPBE. With shared crowding, 448 K. Any metal from the precursor by itself grows at this compound face's rates, though it would soon cover the face, so such growth may be false. The precursor's carbon has no sink in the model's main runs, so any that stays shuts the face, and limits the growth by assumption. A lack of deposition by the precursor alone, or a window's upper end, is therefore no sign that it's stable. In the other limit, if its carbon can also become graphite with no barrier, which may be too easy, the precursor alone first goes on depositing at 400 °C in rev-vdW-DF2. Only bare C atoms and chains become graphite, so any other fragments can jam the face, and delay that by over 100 K. Near or below the simulated amounts of Ni*, DFT's layers rebuild the face or react, so their saturation is unsure, and a real face may go on reacting.", "rev-vdW-DF2": 723.0, "optB88-vdW": 473.0}, {"member": "NiSi(111)", "note": "No temperature can be given in RPBE. With shared crowding, none. Any metal from the precursor by itself grows at this compound face's rates, though it would soon cover the face, so such growth may be false. The precursor's carbon has no sink in the model's main runs, so any that stays shuts the face, and limits the growth by assumption. A lack of deposition by the precursor alone, or a window's upper end, is therefore no sign that it's stable. In the other limit, if its carbon can also become graphite with no barrier, which may be too easy, the precursor alone first goes on depositing at 325 °C in rev-vdW-DF2. Only bare C atoms and chains become graphite, so any other fragments can jam the face, and delay that by over 100 K.", "rev-vdW-DF2": 598.0, "r²SCAN+rVV10": 698.0, "optB88-vdW": 573.0}, {"member": "NiSi₂(111)", "note": "No temperature can be given in RPBE. With shared crowding, none. Any metal from the precursor by itself grows at this compound face's rates, though it would soon cover the face, so such growth may be false. The precursor's carbon has no sink in the model's main runs, so any that stays shuts the face, and limits the growth by assumption. A lack of deposition by the precursor alone, or a window's upper end, is therefore no sign that it's stable. In the other limit, if its carbon can also become graphite with no barrier, which may be too easy, the precursor alone first goes on depositing at 150 °C in rev-vdW-DF2. Only bare C atoms and chains become graphite, so any other fragments can jam the face, and delay that by over 100 K. Near or below the simulated amounts of Ni*, DFT's layers rebuild the face or react, so their saturation is unsure, and a real face may go on reacting.", "rev-vdW-DF2": 423.0, "r²SCAN+rVV10": 548.0, "optB88-vdW": 398.0}, {"member": "δ-Ni₂Si(100)", "note": "No temperature can be given in r²SCAN+rVV10 and RPBE. Any metal from the precursor by itself grows at this compound face's rates, though it would soon cover the face, so such growth may be false. At 600 to 625 °C in rev-vdW-DF2 the deposit rises in step with the precursor's dose, though the precursor alone deposits almost nothing. That run has only the shared steps, and may crowd the precursor's own O, N or Si differently, so either result may be false. The precursor's carbon has no sink in the model's main runs, so any that stays shuts the face, and limits the growth by assumption. A lack of deposition by the precursor alone, or a window's upper end, is therefore no sign that it's stable. In the other limit, if its carbon can also become graphite with no barrier, which may be too easy, the precursor alone first goes on depositing at 225 °C in rev-vdW-DF2. Only bare C atoms and chains become graphite, so any other fragments can jam the face, and delay that by over 100 K.", "rev-vdW-DF2": 498.0, "optB88-vdW": 498.0}], "agreement": {"margin": 25.0, "all methods": {"on_each_member's_sign": {"agree": 4, "disagree": 0}, "on_each_pair's_order": {"agree": 4, "disagree": 1, "too_close_to_tell": 1}}, "optB88-vdW against rev-vdW-DF2": {"on_each_member's_sign": {"agree": 4, "disagree": 0}, "on_each_pair's_order": {"agree": 4, "disagree": 1, "too_close_to_tell": 1}, "mean_difference": -75.0, "mean_absolute_difference_as_percent_of_the_mean_size": 13.4, "mean_absolute_difference_in_changes_between_members_as_percent_of_their_mean_size": 75.0}, "r²SCAN+rVV10 against rev-vdW-DF2": {"on_each_member's_sign": {"agree": 2, "disagree": 0}, "on_each_pair's_order": {"agree": 1, "disagree": 0}, "mean_difference": 112.0, "mean_absolute_difference_as_percent_of_the_mean_size": 22.0, "mean_absolute_difference_in_changes_between_members_as_percent_of_their_mean_size": 14.3}}}, {"quantity": "the lowest temperature at which one dose of the precursor by itself leaves a C atom a nm² in broken ligands, in K", "methods_and_checks": ["Our own mean-field simulations of thermal ALD on one face of the film, every 25 °C from 50 to 650 °C, with rate constants from plane-wave DFT: rev-vdW-DF2's structures and vibrations, and each functional's single points. Doses are 10 Pa of the precursor for 2 s and 100 Pa of each co-reactant for 10 s. optB88-vdW is close kin to rev-vdW-DF2, and RPBE has no dispersion, which can give a molecule a false barrier to landing. The model has only the film's own surface and buries free carbon only where a quantity says so, so it can miss the decomposition that ends a real window. It assumes that by-products never return, so that an uphill cycle can run, that a dose of Si or B limits itself, and that just one layer of a compound film can react in a cycle, and mixes freely. It also assumes that H and a co-reactant's own species don't crowd the precursor's, though in DFT's layers they do. Many windows rest on that, so a note gives rev-vdW-DF2's value with shared crowding where it differs. Each cycle has its own list of steps, whose choice can change a carbon-bearing precursor's growth hundreds of times, and decide whether there is any. A full layer can jam, since a step's products need their whole size in it, which can give a false lack of growth. Growth can be very sensitive to those sizes: making one residue 7% smaller cut one cycle's a hundredfold, and giving fragments that differ only in H their own sizes, in place of one, moved some onsets by over 200 K, in several functionals alike. Growth counts as the film's where it's near its composition, the precursor doesn't go on depositing with its residues, and no one foreign solid stays favoured, with over one atom a nm² of its foreign elements on the face, through all the doses (in unlimited growth, the precursor's) of the last cycle, or of most of the last ones where they swing. One usually is after some dose, so a real film may be impure. Growth doesn't count as self-limited where a longer dose of the precursor, or of a co-reactant with Al or Zn, was found to raise the deposit steeply, to several layers. All four functionals put every checked deposition from a halide, a carbonyl or RuO4 too far uphill, by about half of its enthalpy's mean size, so a lack of growth, or etching, may be false even where they agree. This model missed our pass mark against published processes (70% of each outcome right, and temperatures within 50 K, better than guessing their median and 75% in order). So did an earlier version, whose cases guided its changes. It ran at its own doses, on flat faces, and is fitted to no case, but wasn't built blind to any. Growth counted, self-limited or not, at any temperature that the paper tried, unless one foreign solid stayed favoured. The figures are rev-vdW-DF2's. Its new cases are too few for a pass. Of 6 processes that grew the metal, it grew it in 3, but all of those are just old cases with one more dose. In 6 that grew an oxide or a nitride, it grew no metal, but nothing else either. For 7 precursors, its temperatures of decomposition were a mean 219 K from the published ones (42% of the absolute temperature; +162 K with its sign), or 120 K (23%; +40 K) if their carbon can become graphite, against 85 K for guessing their median. Many of the published ones are only upper bounds, and one is disputed. On the old cases, which are no test of the changes, it grew the metal in 19 of the 24 that did (RPBE in 4, and rev-vdW-DF2 in 2 if every adsorbate crowds every other), and wrongly in 3 of the 11 that didn't. It was off by 78 K (16%; +58 K) in 18 lowest reported temperatures of growth, against 47 K for guessing, and by 267 K (50%; +255 K) in 8 of decomposition, or 126 K (24%; +37 K) with graphite, against 86 K. Temperatures outside 50 to 650 °C count as those ends, and without graphite 9 of the 15 precursors didn't decompose below 650 °C. Most of the processes that grew the metal burn the ligands of Ru, Rh or Ir, and none confirms the model's growth from a chloride, or of a silicide or an aluminide. The model also missed our pass mark on published processes for Co, Cu, Ni, Pt, W and four nitrides, with no silicide or aluminide among them. They were listed beforehand, but the model was then changed after runs on closely related cycles, and a few weren't calculated. In rev-vdW-DF2 it grew the metal in 13 of 15 that did (7 if every adsorbate crowds every other, and 4 in RPBE), though two of those were only a Cu precursor's own decomposition. The count stayed at 13 until more of nitrogen's steps were added, which made it 14, but that came after these results had been seen, so the gain is no test. It grew the metal in just 2 of 12 more that had been set aside as poorer tests. It grew a conducting nitride in 2 of 10 that did, and only from 450 °C. Of 28 that gave an oxide, another nitride or nothing, it wrongly grew the conductor in 11 (4 with that crowding), and nothing in 14. With O₂ or O₃ as the only co-reactant, all 12 processes of Co, Cu, Ni and W really gave oxides, but it gave the metal in 7. It was off by a mean 122 K (23% of the absolute temperature; +89 K with its sign) in 11 lowest reported temperatures of growth, most of all on the nitrides, against 79 K for guessing their median. In 11 temperatures of decomposition, many only bounds and none on Cu or Ni, it was off by 264 K (51%; +264 K), or 135 K (26%; +84 K) with graphite, against 66 K. Those figures count as 650 °C the 2 that didn't grow below that, and the 7 that didn't decompose (1 with graphite)."], "members": [{"member": "NiSi(010)", "note": "None up to 923 K in RPBE. Perhaps lower in rev-vdW-DF2, r²SCAN+rVV10 and optB88-vdW. Any metal from the precursor by itself grows at this compound face's rates, though it would soon cover the face, so such growth may be false. The precursor's carbon has no sink in the model's main runs, so any that stays shuts the face, and limits the growth by assumption. A lack of deposition by the precursor alone, or a window's upper end, is therefore no sign that it's stable. In the other limit, if its carbon can also become graphite with no barrier, which may be too easy, the precursor alone first goes on depositing at 400 °C in rev-vdW-DF2. Only bare C atoms and chains become graphite, so any other fragments can jam the face, and delay that by over 100 K. Near or below the simulated amounts of Ni*, DFT's layers rebuild the face or react, so their saturation is unsure, and a real face may go on reacting.", "rev-vdW-DF2": 323.0, "r²SCAN+rVV10": 323.0, "optB88-vdW": 323.0}, {"member": "NiSi(111)", "note": "None up to 923 K in RPBE. Perhaps lower in rev-vdW-DF2, r²SCAN+rVV10 and optB88-vdW. Any metal from the precursor by itself grows at this compound face's rates, though it would soon cover the face, so such growth may be false. The precursor's carbon has no sink in the model's main runs, so any that stays shuts the face, and limits the growth by assumption. A lack of deposition by the precursor alone, or a window's upper end, is therefore no sign that it's stable. In the other limit, if its carbon can also become graphite with no barrier, which may be too easy, the precursor alone first goes on depositing at 325 °C in rev-vdW-DF2. Only bare C atoms and chains become graphite, so any other fragments can jam the face, and delay that by over 100 K.", "rev-vdW-DF2": 323.0, "r²SCAN+rVV10": 323.0, "optB88-vdW": 323.0}, {"member": "NiSi₂(111)", "note": "None up to 923 K in RPBE. Perhaps lower in rev-vdW-DF2, r²SCAN+rVV10 and optB88-vdW. Any metal from the precursor by itself grows at this compound face's rates, though it would soon cover the face, so such growth may be false. The precursor's carbon has no sink in the model's main runs, so any that stays shuts the face, and limits the growth by assumption. A lack of deposition by the precursor alone, or a window's upper end, is therefore no sign that it's stable. In the other limit, if its carbon can also become graphite with no barrier, which may be too easy, the precursor alone first goes on depositing at 150 °C in rev-vdW-DF2. Only bare C atoms and chains become graphite, so any other fragments can jam the face, and delay that by over 100 K. Near or below the simulated amounts of Ni*, DFT's layers rebuild the face or react, so their saturation is unsure, and a real face may go on reacting.", "rev-vdW-DF2": 323.0, "r²SCAN+rVV10": 323.0, "optB88-vdW": 323.0}, {"member": "δ-Ni₂Si(100)", "note": "None up to 923 K in RPBE. Perhaps lower in rev-vdW-DF2, r²SCAN+rVV10 and optB88-vdW. Any metal from the precursor by itself grows at this compound face's rates, though it would soon cover the face, so such growth may be false. At 600 to 625 °C in rev-vdW-DF2 the deposit rises in step with the precursor's dose, though the precursor alone deposits almost nothing. That run has only the shared steps, and may crowd the precursor's own O, N or Si differently, so either result may be false. The precursor's carbon has no sink in the model's main runs, so any that stays shuts the face, and limits the growth by assumption. A lack of deposition by the precursor alone, or a window's upper end, is therefore no sign that it's stable. In the other limit, if its carbon can also become graphite with no barrier, which may be too easy, the precursor alone first goes on depositing at 225 °C in rev-vdW-DF2. Only bare C atoms and chains become graphite, so any other fragments can jam the face, and delay that by over 100 K.", "rev-vdW-DF2": 323.0, "r²SCAN+rVV10": 323.0, "optB88-vdW": 323.0}], "agreement": {"margin": 25.0, "all methods": {"on_each_member's_sign": {"agree": 4, "disagree": 0}, "on_each_pair's_order": {"agree": 0, "disagree": 0, "too_close_to_tell": 6}}, "r²SCAN+rVV10 against rev-vdW-DF2": {"on_each_member's_sign": {"agree": 4, "disagree": 0}, "on_each_pair's_order": {"agree": 0, "disagree": 0, "too_close_to_tell": 6}, "mean_difference": 0.0, "mean_absolute_difference_as_percent_of_the_mean_size": 0.0, "mean_absolute_difference_in_changes_between_members_as_percent_of_their_mean_size": null}, "optB88-vdW against rev-vdW-DF2": {"on_each_member's_sign": {"agree": 4, "disagree": 0}, "on_each_pair's_order": {"agree": 0, "disagree": 0, "too_close_to_tell": 6}, "mean_difference": 0.0, "mean_absolute_difference_as_percent_of_the_mean_size": 0.0, "mean_absolute_difference_in_changes_between_members_as_percent_of_their_mean_size": null}}}, {"quantity": "the lowest temperature at which the precursor by itself goes on depositing if its carbon can also become graphite with no barrier, in K", "methods_and_checks": ["Our own mean-field simulations of thermal ALD on one face of the film, every 25 °C from 50 to 650 °C, with rate constants from plane-wave DFT: rev-vdW-DF2's structures and vibrations, and each functional's single points. Doses are 10 Pa of the precursor for 2 s and 100 Pa of each co-reactant for 10 s. optB88-vdW is close kin to rev-vdW-DF2, and RPBE has no dispersion, which can give a molecule a false barrier to landing. The model has only the film's own surface and buries free carbon only where a quantity says so, so it can miss the decomposition that ends a real window. It assumes that by-products never return, so that an uphill cycle can run, that a dose of Si or B limits itself, and that just one layer of a compound film can react in a cycle, and mixes freely. It also assumes that H and a co-reactant's own species don't crowd the precursor's, though in DFT's layers they do. Many windows rest on that, so a note gives rev-vdW-DF2's value with shared crowding where it differs. Each cycle has its own list of steps, whose choice can change a carbon-bearing precursor's growth hundreds of times, and decide whether there is any. A full layer can jam, since a step's products need their whole size in it, which can give a false lack of growth. Growth can be very sensitive to those sizes: making one residue 7% smaller cut one cycle's a hundredfold, and giving fragments that differ only in H their own sizes, in place of one, moved some onsets by over 200 K, in several functionals alike. Growth counts as the film's where it's near its composition, the precursor doesn't go on depositing with its residues, and no one foreign solid stays favoured, with over one atom a nm² of its foreign elements on the face, through all the doses (in unlimited growth, the precursor's) of the last cycle, or of most of the last ones where they swing. One usually is after some dose, so a real film may be impure. Growth doesn't count as self-limited where a longer dose of the precursor, or of a co-reactant with Al or Zn, was found to raise the deposit steeply, to several layers. All four functionals put every checked deposition from a halide, a carbonyl or RuO4 too far uphill, by about half of its enthalpy's mean size, so a lack of growth, or etching, may be false even where they agree. This model missed our pass mark against published processes (70% of each outcome right, and temperatures within 50 K, better than guessing their median and 75% in order). So did an earlier version, whose cases guided its changes. It ran at its own doses, on flat faces, and is fitted to no case, but wasn't built blind to any. Growth counted, self-limited or not, at any temperature that the paper tried, unless one foreign solid stayed favoured. The figures are rev-vdW-DF2's. Its new cases are too few for a pass. Of 6 processes that grew the metal, it grew it in 3, but all of those are just old cases with one more dose. In 6 that grew an oxide or a nitride, it grew no metal, but nothing else either. For 7 precursors, its temperatures of decomposition were a mean 219 K from the published ones (42% of the absolute temperature; +162 K with its sign), or 120 K (23%; +40 K) if their carbon can become graphite, against 85 K for guessing their median. Many of the published ones are only upper bounds, and one is disputed. On the old cases, which are no test of the changes, it grew the metal in 19 of the 24 that did (RPBE in 4, and rev-vdW-DF2 in 2 if every adsorbate crowds every other), and wrongly in 3 of the 11 that didn't. It was off by 78 K (16%; +58 K) in 18 lowest reported temperatures of growth, against 47 K for guessing, and by 267 K (50%; +255 K) in 8 of decomposition, or 126 K (24%; +37 K) with graphite, against 86 K. Temperatures outside 50 to 650 °C count as those ends, and without graphite 9 of the 15 precursors didn't decompose below 650 °C. Most of the processes that grew the metal burn the ligands of Ru, Rh or Ir, and none confirms the model's growth from a chloride, or of a silicide or an aluminide. The model also missed our pass mark on published processes for Co, Cu, Ni, Pt, W and four nitrides, with no silicide or aluminide among them. They were listed beforehand, but the model was then changed after runs on closely related cycles, and a few weren't calculated. In rev-vdW-DF2 it grew the metal in 13 of 15 that did (7 if every adsorbate crowds every other, and 4 in RPBE), though two of those were only a Cu precursor's own decomposition. The count stayed at 13 until more of nitrogen's steps were added, which made it 14, but that came after these results had been seen, so the gain is no test. It grew the metal in just 2 of 12 more that had been set aside as poorer tests. It grew a conducting nitride in 2 of 10 that did, and only from 450 °C. Of 28 that gave an oxide, another nitride or nothing, it wrongly grew the conductor in 11 (4 with that crowding), and nothing in 14. With O₂ or O₃ as the only co-reactant, all 12 processes of Co, Cu, Ni and W really gave oxides, but it gave the metal in 7. It was off by a mean 122 K (23% of the absolute temperature; +89 K with its sign) in 11 lowest reported temperatures of growth, most of all on the nitrides, against 79 K for guessing their median. In 11 temperatures of decomposition, many only bounds and none on Cu or Ni, it was off by 264 K (51%; +264 K), or 135 K (26%; +84 K) with graphite, against 66 K. Those figures count as 650 °C the 2 that didn't grow below that, and the 7 that didn't decompose (1 with graphite)."], "members": [{"member": "NiSi(010)", "note": "No temperature can be given in RPBE. With shared crowding, 448 K. Any metal from the precursor by itself grows at this compound face's rates, though it would soon cover the face, so such growth may be false. The precursor's carbon has no sink in the model's main runs, so any that stays shuts the face, and limits the growth by assumption. A lack of deposition by the precursor alone, or a window's upper end, is therefore no sign that it's stable. In the other limit, if its carbon can also become graphite with no barrier, which may be too easy, the precursor alone first goes on depositing at 400 °C in rev-vdW-DF2. Only bare C atoms and chains become graphite, so any other fragments can jam the face, and delay that by over 100 K. Near or below the simulated amounts of Ni*, DFT's layers rebuild the face or react, so their saturation is unsure, and a real face may go on reacting.", "rev-vdW-DF2": 673.0, "r²SCAN+rVV10": 723.0, "optB88-vdW": 473.0}, {"member": "NiSi(111)", "note": "No temperature can be given in RPBE. With shared crowding, none. Any metal from the precursor by itself grows at this compound face's rates, though it would soon cover the face, so such growth may be false. The precursor's carbon has no sink in the model's main runs, so any that stays shuts the face, and limits the growth by assumption. A lack of deposition by the precursor alone, or a window's upper end, is therefore no sign that it's stable. In the other limit, if its carbon can also become graphite with no barrier, which may be too easy, the precursor alone first goes on depositing at 325 °C in rev-vdW-DF2. Only bare C atoms and chains become graphite, so any other fragments can jam the face, and delay that by over 100 K.", "rev-vdW-DF2": 598.0, "r²SCAN+rVV10": 698.0, "optB88-vdW": 573.0}, {"member": "NiSi₂(111)", "note": "No temperature can be given in RPBE. With shared crowding, none. Any metal from the precursor by itself grows at this compound face's rates, though it would soon cover the face, so such growth may be false. The precursor's carbon has no sink in the model's main runs, so any that stays shuts the face, and limits the growth by assumption. A lack of deposition by the precursor alone, or a window's upper end, is therefore no sign that it's stable. In the other limit, if its carbon can also become graphite with no barrier, which may be too easy, the precursor alone first goes on depositing at 150 °C in rev-vdW-DF2. Only bare C atoms and chains become graphite, so any other fragments can jam the face, and delay that by over 100 K. Near or below the simulated amounts of Ni*, DFT's layers rebuild the face or react, so their saturation is unsure, and a real face may go on reacting.", "rev-vdW-DF2": 423.0, "r²SCAN+rVV10": 548.0, "optB88-vdW": 398.0}, {"member": "δ-Ni₂Si(100)", "note": "No temperature can be given in RPBE. Any metal from the precursor by itself grows at this compound face's rates, though it would soon cover the face, so such growth may be false. At 600 to 625 °C in rev-vdW-DF2 the deposit rises in step with the precursor's dose, though the precursor alone deposits almost nothing. That run has only the shared steps, and may crowd the precursor's own O, N or Si differently, so either result may be false. The precursor's carbon has no sink in the model's main runs, so any that stays shuts the face, and limits the growth by assumption. A lack of deposition by the precursor alone, or a window's upper end, is therefore no sign that it's stable. In the other limit, if its carbon can also become graphite with no barrier, which may be too easy, the precursor alone first goes on depositing at 225 °C in rev-vdW-DF2. Only bare C atoms and chains become graphite, so any other fragments can jam the face, and delay that by over 100 K.", "rev-vdW-DF2": 498.0, "r²SCAN+rVV10": 748.0, "optB88-vdW": 498.0}], "agreement": {"margin": 25.0, "all methods": {"on_each_member's_sign": {"agree": 4, "disagree": 0}, "on_each_pair's_order": {"agree": 3, "disagree": 2, "too_close_to_tell": 1}}, "r²SCAN+rVV10 against rev-vdW-DF2": {"on_each_member's_sign": {"agree": 4, "disagree": 0}, "on_each_pair's_order": {"agree": 3, "disagree": 1, "too_close_to_tell": 2}, "mean_difference": 131.0, "mean_absolute_difference_as_percent_of_the_mean_size": 24.0, "mean_absolute_difference_in_changes_between_members_as_percent_of_their_mean_size": 73.5}, "optB88-vdW against rev-vdW-DF2": {"on_each_member's_sign": {"agree": 4, "disagree": 0}, "on_each_pair's_order": {"agree": 4, "disagree": 1, "too_close_to_tell": 1}, "mean_difference": -62.5, "mean_absolute_difference_as_percent_of_the_mean_size": 11.4, "mean_absolute_difference_in_changes_between_members_as_percent_of_their_mean_size": 70.6}}}, {"quantity": "the width of the film's window of self-limited growth up to 400 °C, in K (25 for each temperature in it)", "methods_and_checks": ["Our own mean-field simulations of thermal ALD on one face of the film, every 25 °C from 50 to 650 °C, with rate constants from plane-wave DFT: rev-vdW-DF2's structures and vibrations, and each functional's single points. Doses are 10 Pa of the precursor for 2 s and 100 Pa of each co-reactant for 10 s. optB88-vdW is close kin to rev-vdW-DF2, and RPBE has no dispersion, which can give a molecule a false barrier to landing. The model has only the film's own surface and buries free carbon only where a quantity says so, so it can miss the decomposition that ends a real window. It assumes that by-products never return, so that an uphill cycle can run, that a dose of Si or B limits itself, and that just one layer of a compound film can react in a cycle, and mixes freely. It also assumes that H and a co-reactant's own species don't crowd the precursor's, though in DFT's layers they do. Many windows rest on that, so a note gives rev-vdW-DF2's value with shared crowding where it differs. Each cycle has its own list of steps, whose choice can change a carbon-bearing precursor's growth hundreds of times, and decide whether there is any. A full layer can jam, since a step's products need their whole size in it, which can give a false lack of growth. Growth can be very sensitive to those sizes: making one residue 7% smaller cut one cycle's a hundredfold, and giving fragments that differ only in H their own sizes, in place of one, moved some onsets by over 200 K, in several functionals alike. Growth counts as the film's where it's near its composition, the precursor doesn't go on depositing with its residues, and no one foreign solid stays favoured, with over one atom a nm² of its foreign elements on the face, through all the doses (in unlimited growth, the precursor's) of the last cycle, or of most of the last ones where they swing. One usually is after some dose, so a real film may be impure. Growth doesn't count as self-limited where a longer dose of the precursor, or of a co-reactant with Al or Zn, was found to raise the deposit steeply, to several layers. All four functionals put every checked deposition from a halide, a carbonyl or RuO4 too far uphill, by about half of its enthalpy's mean size, so a lack of growth, or etching, may be false even where they agree. This model missed our pass mark against published processes (70% of each outcome right, and temperatures within 50 K, better than guessing their median and 75% in order). So did an earlier version, whose cases guided its changes. It ran at its own doses, on flat faces, and is fitted to no case, but wasn't built blind to any. Growth counted, self-limited or not, at any temperature that the paper tried, unless one foreign solid stayed favoured. The figures are rev-vdW-DF2's. Its new cases are too few for a pass. Of 6 processes that grew the metal, it grew it in 3, but all of those are just old cases with one more dose. In 6 that grew an oxide or a nitride, it grew no metal, but nothing else either. For 7 precursors, its temperatures of decomposition were a mean 219 K from the published ones (42% of the absolute temperature; +162 K with its sign), or 120 K (23%; +40 K) if their carbon can become graphite, against 85 K for guessing their median. Many of the published ones are only upper bounds, and one is disputed. On the old cases, which are no test of the changes, it grew the metal in 19 of the 24 that did (RPBE in 4, and rev-vdW-DF2 in 2 if every adsorbate crowds every other), and wrongly in 3 of the 11 that didn't. It was off by 78 K (16%; +58 K) in 18 lowest reported temperatures of growth, against 47 K for guessing, and by 267 K (50%; +255 K) in 8 of decomposition, or 126 K (24%; +37 K) with graphite, against 86 K. Temperatures outside 50 to 650 °C count as those ends, and without graphite 9 of the 15 precursors didn't decompose below 650 °C. Most of the processes that grew the metal burn the ligands of Ru, Rh or Ir, and none confirms the model's growth from a chloride, or of a silicide or an aluminide. The model also missed our pass mark on published processes for Co, Cu, Ni, Pt, W and four nitrides, with no silicide or aluminide among them. They were listed beforehand, but the model was then changed after runs on closely related cycles, and a few weren't calculated. In rev-vdW-DF2 it grew the metal in 13 of 15 that did (7 if every adsorbate crowds every other, and 4 in RPBE), though two of those were only a Cu precursor's own decomposition. The count stayed at 13 until more of nitrogen's steps were added, which made it 14, but that came after these results had been seen, so the gain is no test. It grew the metal in just 2 of 12 more that had been set aside as poorer tests. It grew a conducting nitride in 2 of 10 that did, and only from 450 °C. Of 28 that gave an oxide, another nitride or nothing, it wrongly grew the conductor in 11 (4 with that crowding), and nothing in 14. With O₂ or O₃ as the only co-reactant, all 12 processes of Co, Cu, Ni and W really gave oxides, but it gave the metal in 7. It was off by a mean 122 K (23% of the absolute temperature; +89 K with its sign) in 11 lowest reported temperatures of growth, most of all on the nitrides, against 79 K for guessing their median. In 11 temperatures of decomposition, many only bounds and none on Cu or Ni, it was off by 264 K (51%; +264 K), or 135 K (26%; +84 K) with graphite, against 66 K. Those figures count as 650 °C the 2 that didn't grow below that, and the 7 that didn't decompose (1 with graphite)."], "members": [{"member": "NiSi(010)", "note": "Any metal from the precursor by itself grows at this compound face's rates, though it would soon cover the face, so such growth may be false. The precursor's carbon has no sink in the model's main runs, so any that stays shuts the face, and limits the growth by assumption. A lack of deposition by the precursor alone, or a window's upper end, is therefore no sign that it's stable. In the other limit, if its carbon can also become graphite with no barrier, which may be too easy, the precursor alone first goes on depositing at 400 °C in rev-vdW-DF2. Only bare C atoms and chains become graphite, so any other fragments can jam the face, and delay that by over 100 K. Growth counts as self-limited at 250 to 425 °C in optB88-vdW, though it's unlimited at a lower temperature. Only thresholds tell the two apart, so it may still rise in step with the dose. Near or below the simulated amounts of Ni*, DFT's layers rebuild the face or react, so their saturation is unsure, and a real face may go on reacting.", "rev-vdW-DF2": 0.0, "r²SCAN+rVV10": 0.0, "optB88-vdW": 0.0, "RPBE": 0.0}, {"member": "NiSi(111)", "note": "Any metal from the precursor by itself grows at this compound face's rates, though it would soon cover the face, so such growth may be false. The precursor's carbon has no sink in the model's main runs, so any that stays shuts the face, and limits the growth by assumption. A lack of deposition by the precursor alone, or a window's upper end, is therefore no sign that it's stable. In the other limit, if its carbon can also become graphite with no barrier, which may be too easy, the precursor alone first goes on depositing at 325 °C in rev-vdW-DF2. Only bare C atoms and chains become graphite, so any other fragments can jam the face, and delay that by over 100 K.", "rev-vdW-DF2": 0.0, "r²SCAN+rVV10": 0.0, "optB88-vdW": 0.0, "RPBE": 0.0}, {"member": "NiSi₂(111)", "note": "Any metal from the precursor by itself grows at this compound face's rates, though it would soon cover the face, so such growth may be false. The precursor's carbon has no sink in the model's main runs, so any that stays shuts the face, and limits the growth by assumption. A lack of deposition by the precursor alone, or a window's upper end, is therefore no sign that it's stable. In the other limit, if its carbon can also become graphite with no barrier, which may be too easy, the precursor alone first goes on depositing at 150 °C in rev-vdW-DF2. Only bare C atoms and chains become graphite, so any other fragments can jam the face, and delay that by over 100 K. Growth counts as self-limited at 475 to 625 °C in r²SCAN+rVV10, though it's unlimited at a lower temperature. Only thresholds tell the two apart, so it may still rise in step with the dose. At 100 °C in optB88-vdW, where no growth is given, Ni starts to deposit within 200 more cycles, though perhaps not as the pure film. A functional was run so long at one temperature at most, so growth may start late at others too. Near or below the simulated amounts of Ni* and Cl*, DFT's layers rebuild the face or react, so their saturation is unsure, and a real face may go on reacting.", "rev-vdW-DF2": 0.0, "r²SCAN+rVV10": 0.0, "optB88-vdW": 0.0, "RPBE": 0.0}, {"member": "δ-Ni₂Si(100)", "note": "With shared crowding, 150 K. The precursor's own deposition leaves 75 K of rev-vdW-DF2's window if its carbon can also become graphite with no barrier. At 125 °C rev-vdW-DF2 favours solid C after Ni(EtCp)2, by 1.07 eV an atom; and C after SiHCl3, by 1.06 eV an atom. The model keeps such atoms on top, for another dose to remove, so a real film may be less pure, or that solid. Any metal from the precursor by itself grows at this compound face's rates, though it would soon cover the face, so such growth may be false. At 600 to 625 °C in rev-vdW-DF2 the deposit rises in step with the precursor's dose, though the precursor alone deposits almost nothing. That run has only the shared steps, and may crowd the precursor's own O, N or Si differently, so either result may be false. The precursor's carbon has no sink in the model's main runs, so any that stays shuts the face, and limits the growth by assumption. A lack of deposition by the precursor alone, or a window's upper end, is therefore no sign that it's stable. In the other limit, if its carbon can also become graphite with no barrier, which may be too easy, the precursor alone first goes on depositing at 225 °C in rev-vdW-DF2. Only bare C atoms and chains become graphite, so any other fragments can jam the face, and delay that by over 100 K. Growth counts as self-limited at 400 to 425 and 575 °C in rev-vdW-DF2, though it's unlimited at a lower temperature. Only thresholds tell the two apart, so it may still rise in step with the dose. Up to 400 °C the film is etched as NiCl2 in only some functionals (300 to 400 °C in RPBE), so that may be their error. At 300 °C that gas's vapour pressure is about 1e-2 Pa in rev-vdW-DF2, 1e-7 Pa in r²SCAN+rVV10, 1e-4 Pa in optB88-vdW and 1e8 Pa in RPBE. In rev-vdW-DF2 at 400 °C a dose converts or removes nearly all of the main solid in the one layer within reach, so with a deeper reach it might go on.", "rev-vdW-DF2": 100.0, "r²SCAN+rVV10": 50.0, "optB88-vdW": 75.0, "RPBE": 0.0}], "agreement": {"margin": 25.0, "all methods but RPBE": {"on_each_member's_sign": {"agree": 1, "disagree": 0, "too_close_to_tell": 3}, "on_each_pair's_order": {"agree": 3, "disagree": 0, "too_close_to_tell": 3}}, "all methods": {"on_each_member's_sign": {"agree": 0, "disagree": 0, "too_close_to_tell": 4}, "on_each_pair's_order": {"agree": 0, "disagree": 0, "too_close_to_tell": 6}}, "r²SCAN+rVV10 against rev-vdW-DF2": {"on_each_member's_sign": {"agree": 1, "disagree": 0, "too_close_to_tell": 3}, "on_each_pair's_order": {"agree": 3, "disagree": 0, "too_close_to_tell": 3}, "mean_difference": -12.5, "mean_absolute_difference_as_percent_of_the_mean_size": null, "mean_absolute_difference_in_changes_between_members_as_percent_of_their_mean_size": 50.0}, "optB88-vdW against rev-vdW-DF2": {"on_each_member's_sign": {"agree": 1, "disagree": 0, "too_close_to_tell": 3}, "on_each_pair's_order": {"agree": 3, "disagree": 0, "too_close_to_tell": 3}, "mean_difference": -6.25, "mean_absolute_difference_as_percent_of_the_mean_size": null, "mean_absolute_difference_in_changes_between_members_as_percent_of_their_mean_size": 25.0}, "RPBE against rev-vdW-DF2": {"on_each_member's_sign": {"agree": 0, "disagree": 0, "too_close_to_tell": 4}, "on_each_pair's_order": {"agree": 0, "disagree": 0, "too_close_to_tell": 6}, "mean_difference": -25.0, "mean_absolute_difference_as_percent_of_the_mean_size": null, "mean_absolute_difference_in_changes_between_members_as_percent_of_their_mean_size": 100.0}}}]}